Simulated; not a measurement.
{"material": "amorphous Ge₂₁Sb₁₄Se₄₈.₁Te₁₆.₉", "family": "chalcogenide glasses", "design": {"Ge": 21, "As": 0, "Sb": 14, "Si": 0, "Ga": 0, "chalcogens": {"Se": 74, "Te": 26}}, "nominal_atomic_percent": {"Ge": 21, "Sb": 14, "Se": 48.1, "Te": 16.9}, "method": "One small cell of this glass, which a learned potential quenched from the melt. r²SCAN-D3 in the DFT code relaxed the atoms without spin, in a cell whose volume the potential had set, and HSE06 was run on the result. A gap lies between a cell's highest filled and lowest empty levels at Γ. The gap without tail states leaves about four orbitals per hundred atoms out of each band. The formation energy is from the elements' crystals, with no correction. The quench is many orders of magnitude faster than any real melt's, and the glass has no hydrogen or pores, so a deposited film may be denser or lighter. This composition may crystallise or unmix when it is really melted. In tests r²SCAN-D3 lowered the potential's resting cells by 20 to 75 meV/atom, so the potential's structures are approximate.", "check_against_measurements": "None of these values has been checked against measurements.", "atoms_in_the_cell": {"Ge": 17, "Sb": 12, "Se": 39, "Te": 14}, "shows_crystalline_order": false, "formation_energy_ev_per_atom": -0.142, "relaxation": {"converged": true, "steps": 17, "energy_change_ev": -2.169, "largest_force_left_ev_per_angstrom": 0.055}, "structure_from_the_learned_potential": {"cubic_cell_side_angstrom": 13.854, "positions_angstrom": {"Ge": [[12.499, 3.999, 6.922], [1.751, 8.743, 10.935], [2.828, 1.331, 1.467], [1.77, 0.273, 11.066], [7.702, 8.134, 11.574], [9.422, 2.22, 13.156], [13.33, 11.234, 11.829], [6.095, 12.034, 2.437], [9.636, 5.841, 12.238], [1.392, 7.725, 1.505], [10.128, 13.413, 11.644], [0.441, 11.075, 6.182], [3.997, 2.395, 8.843], [2.875, 10.679, 12.058], [0.798, 3.475, 3.666], [13.789, 13.672, 3.596], [4.44, 7.512, 13.137]], "Sb": [[3.924, 8.926, 7.498], [7.563, 3.879, 2.026], [10.003, 1.809, 6.7], [7.65, 10.462, 5.482], [9.696, 13.148, 3.315], [4.949, 5.186, 5.829], [12.198, 9.393, 3.869], [6.9, 0.912, 9.378], [13.668, 7.355, 6.787], [8.877, 10.589, 9.116], [3.736, 12.464, 4.796], [11.966, 5.759, 1.54]], "Se": [[5.165, 12.781, 0.363], [5.243, 2.285, 10.847], [9.934, 13.017, 9.298], [8.675, 7.507, 13.664], [9.332, 7.047, 10.187], [4.046, 4.692, 8.226], [0.895, 9.881, 4.161], [12.155, 2.02, 8.16], [13.65, 12.985, 10.273], [2.122, 13.072, 2.583], [4.588, 9.843, 13.552], [2.39, 7.469, 9.037], [5.947, 13.7, 4.121], [13.274, 9.14, 10.703], [0.844, 4.144, 5.964], [3.044, 2.83, 3.327], [1.742, 1.732, 9.142], [11.374, 1.573, 11.983], [12.979, 1.962, 2.989], [8.116, 3.984, 12.22], [12.114, 12.289, 2.548], [0.67, 5.222, 1.911], [1.109, 11.277, 13.552], [2.308, 11.076, 7.654], [12.17, 6.888, 4.683], [5.657, 6.916, 11.186], [3.69, 12.696, 11.02], [4.614, 10.433, 3.429], [8.323, 11.275, 2.055], [10.722, 3.923, 5.348], [13.821, 13.406, 5.945], [9.878, 2.646, 1.589], [5.193, 0.981, 7.378], [6.748, 11.297, 7.781], [8.122, 0.253, 12.74], [5.081, 1.271, 0.683], [9.764, 11.992, 5.639], [12.195, 5.891, 8.334], [7.491, 10.483, 11.33]], "Te": [[8.923, 8.098, 6.501], [6.665, 6.796, 7.444], [1.282, 1.733, 13.229], [4.904, 6.122, 1.489], [10.998, 11.355, 12.946], [12.241, 9.835, 7.206], [8.326, 3.178, 8.479], [1.911, 6.777, 12.739], [3.143, 7.392, 5.246], [12.6, 8.513, 1.055], [8.718, 6.083, 3.405], [6.577, 7.774, 2.941], [7.002, 2.847, 4.531], [12.095, 5.215, 12.612]]}}, "structure_relaxed_by_dft": {"cubic_cell_side_angstrom": 13.854, "positions_angstrom": {"Ge": [[12.555, 3.869, 6.852], [1.539, 8.857, 11.045], [3.156, 1.372, 1.256], [1.827, 0.352, 11.1], [7.626, 8.409, 11.593], [9.412, 2.387, 12.961], [13.149, 11.423, 11.958], [6.136, 11.913, 2.436], [9.47, 6.085, 12.364], [1.461, 7.469, 1.679], [10.181, 13.622, 11.406], [0.527, 11.014, 6.309], [3.961, 2.415, 8.821], [2.707, 10.796, 12.19], [0.873, 3.32, 3.6], [13.794, 13.353, 3.851], [4.427, 7.602, 13.126]], "Sb": [[3.918, 8.878, 7.775], [7.658, 3.617, 2.138], [9.864, 1.831, 6.598], [7.363, 10.636, 5.518], [9.515, 12.935, 3.503], [4.96, 5.164, 5.889], [12.154, 9.305, 4.096], [6.82, 0.775, 9.298], [0.118, 7.113, 6.706], [8.774, 10.692, 9.107], [3.665, 12.81, 4.371], [11.97, 5.748, 1.684]], "Se": [[5.58, 12.81, 0.278], [5.173, 2.114, 10.827], [10.036, 13.018, 9.107], [8.436, 7.769, 13.74], [9.281, 7.303, 10.274], [3.888, 4.73, 8.295], [0.818, 10.017, 4.135], [12.184, 1.898, 8.003], [13.685, 13.074, 10.345], [2.492, 13.132, 2.007], [4.348, 9.909, 13.706], [2.083, 7.543, 9.149], [6.114, 13.69, 4.006], [13.077, 9.236, 11.005], [0.971, 4.066, 5.853], [3.19, 2.82, 3.178], [1.695, 1.788, 9.203], [11.395, 1.792, 11.797], [13.059, 1.831, 3.05], [8.007, 4.198, 12.321], [11.824, 12.342, 2.622], [0.722, 4.953, 1.678], [0.939, 11.431, 13.654], [2.644, 11.134, 7.401], [12.414, 6.727, 4.583], [5.568, 7.238, 11.082], [3.687, 12.677, 11.109], [4.483, 10.49, 3.459], [8.292, 10.895, 2.297], [10.609, 4.056, 5.509], [13.536, 13.191, 6.38], [9.851, 2.378, 1.445], [5.01, 0.979, 7.307], [6.578, 11.294, 7.912], [8.09, 0.496, 12.289], [5.511, 1.248, 0.682], [9.742, 11.624, 5.769], [12.688, 5.662, 8.42], [7.412, 10.751, 11.329]], "Te": [[8.422, 7.973, 5.94], [6.772, 6.505, 7.579], [1.658, 2.101, 13.077], [4.797, 6.05, 1.35], [10.782, 11.583, 12.887], [12.496, 9.519, 7.299], [8.355, 3.017, 8.659], [1.916, 6.859, 12.771], [3.389, 7.533, 5.358], [12.677, 8.45, 1.213], [9.009, 6.09, 2.665], [6.461, 7.193, 3.307], [7.402, 2.983, 4.798], [11.91, 5.307, 12.684]]}}, "run_times": ["a learned potential's quench at 0.5 K/ps in LAMMPS, 4 melts to a run, 4 runs (399 to 401 atoms): 5,591 to 5,796 s each on 4 vCPUs (AMD EPYC).", "a learned potential's quench of 6 small cells in LAMMPS (82 atoms): 195 s on 4 vCPUs (AMD EPYC).", "r²SCAN-D3 relaxation, 6 runs (78 to 83 atoms): 170 to 531 s each on 16 vCPUs (AMD EPYC).", "r²SCAN-D3 single point, 6 runs (78 to 83 atoms): 11 to 20 s each on 16 vCPUs (AMD EPYC).", "HSE06 single point, 6 runs (78 to 83 atoms): 43 to 52 s each on 16 vCPUs (AMD EPYC)."]}